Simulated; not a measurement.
{"formula": "SrCuF5", "space_group": "C2/c", "property": "phonon spectrum", "method": {"name": "harmonic phonons by finite displacements in r²SCAN", "program": "Our DFT code for the forces and phonopy 4.13 for the interpolation, with our own scripts for the force constants and sums", "known_error": "In our tests of r²SCAN, 11 of 136 crystals with a measured structure had an imaginary mode, and in 7 crystals whose lowest mode was at 20i to 73i cm⁻¹, VASP's lay within 9 cm⁻¹ of it."}, "notes": ["The LO–TO splitting is from Born charges and ε∞ found by perturbation theory in our DFT code with PBEsol+U, on the crystal as relaxed in PBEsol+U, with a U of 7 eV on Cu, so the longitudinal modes and the highest frequency are less sure than the rest.", "The optical frequencies at Γ are without the shift of the longitudinal modes.", "The zone's boundary is listed only where a wave doubles the cell.", "A negative frequency is an imaginary one.", "Wavevectors q are in the reciprocal axes of the conventional cell.", "The remaining notes are on the crystal's structure and ground state.", "r²SCAN can choose the wrong magnetic order, or give one to a crystal that really has none."], "caution": "Some of these results are doubtful; see the notes after them.", "values": {"has_imaginary_modes": true, "most_imaginary_frequency_cm-1": -16, "most_imaginary_at": "q = (2/3, 0, −1/3)", "highest_frequency_cm-1": 620, "optical_frequencies_at_gamma_cm-1": [4, 44, 48, 107, 112, 120, 132, 139, 147, 155, 167, 177, 186, 199, 200, 211, 219, 238, 246, 254, 255, 258, 266, 274, 285, 296, 298, 309, 357, 394, 413, 429, 433, 482, 482, 531, 544, 559, 580], "highest_longitudinal_frequency_at_gamma_cm-1": 620, "frequencies_at_zone_boundary_cm-1": {"q = (1, 0, 0)": [24, 40, 43, 46, 65, 68, 110, 114, 126, 138, 138, 140, 156, 166, 168, 186, 200, 201, 210, 224, 230, 238, 248, 254, 258, 268, 272, 299, 301, 302, 311, 357, 394, 413, 435, 465, 482, 484, 530, 550, 570, 580], "q = (1/2, 1/2, 0)": [25, 40, 64, 68, 79, 83, 95, 107, 111, 131, 137, 145, 160, 166, 171, 172, 197, 200, 207, 213, 234, 252, 253, 266, 269, 271, 282, 283, 292, 301, 325, 345, 390, 413, 421, 437, 498, 518, 535, 547, 559, 605], "q = (1/2, 1/2, 1/2)": [29, 56, 68, 70, 77, 87, 105, 113, 119, 119, 138, 141, 148, 149, 168, 174, 215, 216, 221, 222, 236, 238, 242, 249, 263, 265, 281, 283, 314, 317, 322, 323, 406, 408, 434, 441, 512, 512, 537, 541, 577, 582], "q = (0, 0, 1/2)": [30, 30, 67, 67, 71, 71, 110, 110, 116, 116, 137, 137, 154, 154, 179, 179, 205, 205, 224, 224, 240, 240, 246, 246, 266, 266, 276, 276, 304, 304, 345, 345, 422, 422, 439, 439, 482, 482, 539, 539, 579, 579], "q = (1, 0, 1/2)": [49, 49, 61, 61, 84, 84, 123, 123, 129, 129, 139, 139, 149, 149, 165, 165, 207, 207, 219, 219, 234, 234, 240, 240, 268, 268, 288, 288, 305, 305, 331, 331, 417, 417, 449, 449, 484, 484, 539, 539, 580, 580]}, "dispersion_cm-1": {"(ζ, 0, 0)": {"ζ = 0": [0, 0, 0, 4, 44, 48, 107, 112, 121, 132, 139, 147, 155, 167, 186, 198, 200, 211, 214, 219, 238, 246, 254, 255, 258, 266, 274, 286, 296, 298, 309, 357, 394, 413, 429, 433, 482, 482, 531, 544, 580, 620], "ζ = 1/2*": [21, 27, 34, 44, 50, 78, 110, 113, 116, 125, 143, 152, 155, 164, 179, 190, 200, 202, 210, 220, 239, 241, 246, 254, 263, 272, 275, 284, 299, 300, 310, 357, 393, 412, 441, 442, 482, 484, 541, 541, 563, 609], "ζ = 1": [24, 40, 43, 46, 65, 68, 110, 114, 126, 138, 138, 140, 156, 166, 168, 186, 200, 201, 210, 224, 230, 238, 248, 254, 258, 268, 272, 299, 301, 302, 311, 357, 394, 413, 435, 465, 482, 484, 530, 550, 570, 580]}, "(0, ζ, 0)": {"ζ = 0": [0, 0, 0, 4, 44, 48, 107, 112, 120, 136, 139, 147, 162, 177, 186, 190, 199, 200, 211, 232, 238, 246, 254, 255, 258, 268, 274, 285, 296, 298, 309, 360, 394, 413, 429, 433, 482, 531, 544, 548, 559, 584], "ζ = 1/2*": [36, 46, 50, 56, 78, 80, 95, 113, 115, 135, 141, 144, 158, 161, 166, 179, 197, 200, 207, 213, 241, 242, 247, 259, 266, 272, 281, 291, 297, 301, 326, 345, 391, 415, 426, 435, 498, 525, 540, 555, 565, 578], "ζ = 1": [24, 40, 43, 46, 65, 68, 110, 114, 126, 138, 138, 140, 156, 166, 168, 186, 200, 201, 210, 224, 230, 238, 248, 254, 258, 268, 272, 299, 301, 302, 311, 357, 394, 413, 435, 465, 482, 484, 530, 550, 570, 580]}, "(0, 0, ζ)": {"ζ = 0": [0, 0, 0, 4, 44, 48, 112, 115, 120, 132, 139, 147, 155, 167, 181, 186, 199, 200, 215, 219, 238, 246, 254, 255, 258, 266, 274, 285, 296, 309, 336, 357, 394, 429, 433, 461, 482, 482, 531, 544, 573, 580], "ζ = 1/4*": [17, 35, 37, 41, 62, 65, 98, 115, 123, 132, 134, 143, 147, 168, 179, 181, 200, 208, 214, 222, 238, 240, 252, 256, 260, 267, 271, 282, 299, 308, 338, 352, 405, 429, 434, 452, 482, 482, 533, 544, 575, 581], "ζ = 1/2": [30, 30, 67, 67, 71, 71, 110, 110, 116, 116, 137, 137, 154, 154, 179, 179, 205, 205, 224, 224, 240, 240, 246, 246, 266, 266, 276, 276, 304, 304, 345, 345, 422, 422, 439, 439, 482, 482, 539, 539, 579, 579]}}, "density_of_states": {"bin_width_cm-1": 40, "percent_of_modes": [3, 8, 9, 12, 6, 12, 13, 8, 4, 1, 7, 2, 4, 5, 4, 0], "percent_imaginary": "<0.1"}, "mean_frequency_cm-1": null, "zero_point_energy_meV_per_atom": null, "vibrational_entropy_J_per_K_mol_atoms": null, "isochoric_heat_capacity_J_per_K_mol_atoms": null}, "structure": {"cell": {"a": 9.237, "b": 6.625, "c": 7.688, "beta": 114.74}, "sites": [["Sr", "4e", 0, 0.4523, 0.25], ["Cu", "4a", 0, 0, 0], ["F", "4e", 0, 0.0559, 0.25], ["F", "8f", 0.0187, 0.2809, 0.9769], ["F", "8f", 0.2184, 0.028, 0.6126]], "relaxed_in": "r²SCAN", "starting_structure": "a guess, made by putting other elements into another crystal's structure, and relaxing or resizing it with learned potentials"}, "ground_state": {"method": "r²SCAN", "program": "our DFT code", "energy_above_hull_meV_per_atom": 12, "magnetic_order": "antiferromagnetic"}, "notes_on_the_results": {"notes": ["The force constants are from frozen waves at 6 distinct wavevectors, on a superlattice that is at least 11 Å across. One more wave was calculated, where the interpolation was imaginary.", "There are imaginary modes at 1 of the 7 wavevectors that were calculated. The lowest calculated mode is 16i cm⁻¹ at q = (2/3, 0, −1/3). It has 69% of its kinetic energy on F, 18% on Sr and 13% on Cu. F moves furthest. So the crystal would probably distort at 0 K, unless zero-point motion prevents it. Heat can make such a structure stable, which harmonic phonons can't show.", "The sums over the modes don't count as values, since they need every mode to be real. With every imaginary mode taken as a real one of the same size, the sums over the zone give a mean frequency of 259 cm⁻¹, a zero-point energy of 48.1 meV per atom, and at 298 K an entropy of 27.0 and a heat capacity of 21.3 J/(K·mol of atoms). The lowest gap in the spectrum runs from 360 to 390 cm⁻¹.", "The forces are those of its calculated antiferromagnetic order at 0 K.", "The dispersion's lines are in the reciprocal axes of the conventional cell, and run from Γ up to the wave that doubles the primitive cell. A point with * is interpolated, which is least sure for the lowest branches, and can make a real mode imaginary. At ζ = 0 the longitudinal modes have their shift for that direction. Here the interpolation may well make the lowest modes too soft.", "The remaining notes are on the crystal's structure and ground state.", "Without a U, the gap in r²SCAN of a compound with moments on an open d shell can be several times too narrow."]}, "run_times": {"this_property": ["Our DFT code, r²SCAN single point, 131 runs (spin-polarised): from 15 s (14 atoms, 128 k-points) to 1.8 min (42 atoms, 50 k-points) on 16 vCPUs, summing to 1.7 h.", "Our DFT code, PBEsol+U single point (14 atoms, 48 k-points, spin-polarised): 13 s on 4 vCPUs (AMD EPYC).", "Our DFT code, PBEsol+U single point (14 atoms, 196 k-points, spin-polarised): 20 s on 16 vCPUs (AMD EPYC).", "Our DFT code, PBEsol+U relaxation (14 atoms, 48 k-points, spin-polarised, 5 steps): 11 s on 16 vCPUs (AMD EPYC).", "Our DFT code, PBEsol+U single point with band energies, 2 runs (14 atoms, 196 k-points, spin-polarised): 29 s (bands at 121 k-points) and 33 s (bands at 181 k-points) on 16 vCPUs (AMD EPYC).", "Our DFT code, PBEsol+U DFPT permittivity and Born charges with their ground state (14 atoms, 120 k-points, further k-points of its own for the field's response, spin-polarised): 1.8 min on 16 vCPUs (AMD EPYC).", "phonopy, phonon spectrum and thermal properties from given force constants (14 atoms): 5 s on 4 vCPUs (AMD EPYC).", "phonopy, phonon density of states from given force constants (14 atoms): 3 s on 4 vCPUs (AMD EPYC).", "phonopy, phonon dispersion from given force constants (14 atoms): 2 s on 4 vCPUs (AMD EPYC).", "Together these used 28 vCPU-hours."]}}